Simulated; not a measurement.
{"formula": "Fr2RbGdF6", "space_group": "Fm-3m", "property": "magnetic ground state among collinear orders", "method": {"name": "r²SCAN", "program": "dft", "known_error": "On compounds whose moments are Gd's in our tests, it told rightly whether a magnet has a net moment or is an antiferromagnet in 74 of 88, and gave a net moment to 14 of the 68 antiferromagnets."}, "notes": ["The moments are spins alone, and a site's is that within a sphere whose radius is about 0.4 of its atom's shortest bond.", "The values with spin–orbit coupling rest on a further run, with no atom moved and the spins started along c. All the others leave it out.", "Nearly all the compounds of Fr from which the hull is built are copies of like elements' compounds, so a missing competing phase is likelier than usual.", "The gap of a halide in r²SCAN is typically 25 to 35% too narrow, by our tests.", "With spin–orbit coupling a gap in r²SCAN is usually too narrow, so it needn't be nearer the real one than the gap without."], "caution": "Some of these results are doubtful; see the notes after them.", "structure": {"cell": {"a": 9.783}, "sites": [["Fr", "8c", 0.25, 0.25, 0.25], ["Rb", "4a", 0, 0, 0], ["Gd", "4b", 0.5, 0.5, 0.5], ["F", "24e", 0.2739, 0, 0]], "relaxed_in": "r²SCAN", "starting_structure": "a guess, made by putting other elements into another crystal's structure, with its cell estimated from like compounds, by learned potentials and a fit to DFT's volumes"}, "values": {"magnetic_order": "ferromagnetic", "kind_of_order_is_decided_in_this_method": false, "net_moment_μB_per_formula_unit": 7.0, "magnetisation_T": 0.35, "site_moments_μB": {"Gd": 6.83}, "with_spin_orbit": {"sizes_of_spin_moments_μB": {"Gd": 6.8}, "net_spin_moment_μB_per_formula_unit": 6.97}, "without_it_on_the_same_k_points": {"sizes_of_spin_moments_μB": {"Gd": 6.83}, "net_spin_moment_μB_per_formula_unit": 7.0}, "list_of_orders": [{"order": "parallel spins", "energy_meV_per_magnetic_atom": 0}, {"order": "spins opposed in half of the Gd–Gd pairs at 6.92 Å", "energy_meV_per_magnetic_atom": 0.0}, {"order": "spins opposed in 2/3 of the Gd–Gd pairs at 6.92 Å", "energy_meV_per_magnetic_atom": 0.1}]}, "ground_state": {"method": "r²SCAN", "program": "dft", "energy_above_hull_meV_per_atom": 0}, "notes_on_the_results": {"notes": ["By their coarse meshes of k-points, the list's energies can be several meV off.", "The lowest orders that were compared lie within 1 meV per magnetic atom of each other, so in this method the crystal would order only below about 10 K, if at all, unless other pairs of spins couple more strongly.", "The magnetic order is undecided, since the lowest states are too close to rank with confidence. One of them has opposed spins and no net moment, and the values are for another.", "This is the lowest state found from three collinear starts. The list's distances and energies, per Gd, are from rougher runs with fewer k-points, on the structure relaxed from parallel spins. With the full k-points, and relaxed only where that promised a gain, the best other state lies within 0.1 meV per Gd of it. The gap depends on the order: in r²SCAN and on the same k-points, another state, with opposed spins and no net moment, has a gap that is 0.07 eV wider."]}}